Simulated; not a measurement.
{"property": "cleavage with guests", "host": "Rh", "host_structure": "fcc", "plane": "(1 1 1)", "guest": "Mg on Rh sites", "coverage": "4.0 per nm², which is 1 in 4 of the plane's own cells", "series": ["The cleavage of fcc Rh on (1 1 1), with guests on Rh sites, 1 in 4 cells", "The cleavage of fcc Rh on (1 1 1), with Mg on Rh sites"], "definition": "The guests lie in an ordered sheet at the cut. The work of separation is the energy to part the crystal at a cut, per unit area, and so is the sum of the two new faces' energies. The rigid one moves the two sides apart with no atom relaxed, and the traction is its slope with the opening. The relaxed work's change for each guest is the guest's energy on the new face less that in the crystal, which is the segregation energy in Rice and Wang's theory of embrittlement. A negative one weakens the crystal. The number of guests is fixed, as in a fast fracture, and every cell is neutral. The relaxed work takes them from their lowest form in the crystal to their lowest on a face, and the rigid one parts the crystal as it has relaxed around them. The rigid values are those of one cut. The cut one layer further along, or one that leaves the guests on the other half, can be weaker. Other defects of the same atoms in the crystal, such as an interstitial guest beside a vacancy, weren't searched, and may be lower. The z axis is the plane's normal, so a slab's upper face is (1 1 1).", "method": "r²SCAN in VASP 6.6.1 (a patched build), on 28 sites that are 15.4 Å thick, in a cell of 5.37 × 5.37 Å at 60°, with about 12.5 Å of vacuum once they're apart. The learned potential PET-MAD ranked the plane's cuts, of which r²SCAN's lowest was taken, and searched the clean faces for a reconstruction in this cell. It then relaxed the guest from the faces' outermost Rh sites, and from each sort of Rh site in the crystal, in 22 relaxations. r²SCAN relaxed the lowest forms, and every value and structure here is DFT's. In the crystal the plane's lattice and the cell's lean were held, and its height relaxed on the coarser mesh, so the traction at no opening isn't quite zero. The guest was given no moment of its own in its relaxations. In the guest's relaxations, the host's own atoms were given moments only on a face whose clean form has some. Proposed forms in which a layer peels off, or a whole dense plane of a clean face slides onto other sites, were left out, since in a metastable crystal they begin another phase. The slab's middle, with 4 of its atoms, was held as in the crystal. The rest was relaxed on 25 k-points, and the energy is on 75 k-points, with Methfessel–Paxton smearing of 0.16 eV and, where its faces differ, a dipole correction. A relaxation had that only if the slab has a gap and its two vacuum levels differ by over 1 eV. The closed cell has the same points in the plane, and its cut was opened by lengthening its third vector, with fewer points along that as it opens, which can move the curve's tail by up to 3% of the work. All values are from plane waves to 600 eV and the PAW datasets Rh_sv_GW and Mg. Stresses were corrected for the basis's Pulay stress. Moments, parallel on each face, were tried on any d elements among the atoms that lose bonds. A magnetic state is given if it's over 4 meV lower, so where moments are just setting in, a traction can be too high by a few per cent of the peak. PBEsol, RPBE and r²SCAN+rVV10 repeated the key energies, and the traction at r²SCAN's peak, as single points on its structures, strained to their own lattices, but for r²SCAN+rVV10, which is on r²SCAN's. The other functionals had the starting moments of r²SCAN's magnetic states, and tried no others. Bader's charges are from critic2. Neighbours are listed out to 3.28 Å, or to 1.22 times the nearest one's distance if that is more, and gaps are those on the k-mesh. There is no spin–orbit coupling, zero-point motion or temperature.", "known_errors": "On the cases calculated so far, the main method missed its check against published measurements, most of them taken from abstracts or at second hand: against solutes' measured enthalpies of segregation to elements' surfaces, the sign was right in 63 of 69. The size was off by 85% (0.33 eV) at the median of 30, and typically 1.7 times the measured one, and the order was right in 87% of the pairs whose measurements differ by over 30%. In a few tests, a finer k-mesh, a thicker slab or single points in a second code, our DFT code, moved a guest's change in the relaxed work by about 0.01 eV, or under 1% of its cell's work. A harder search of 9 random cases moved none by over 0.01 eV. Those forms are included, but a face, or a guest on a site, may have a lower one too. The changes in the rigid work and the traction depend far more on the guest's form, and on how it lies to the cut: with N in AlN, two equally low forms give the first as 0.0 and −1.0 eV. ", "doubts": ["Some of these results are doubtful; see the notes after them."], "change_in_the_relaxed_work_eV_per_guest": {"r2SCAN": -0.39, "PBEsol": -0.54, "RPBE": -0.33, "r2SCAN+rVV10": -0.52}, "agreement_on_that_change": "The methods agree on the sign. They span 0.21 eV, or 47% of their mean size.", "change_in_the_relaxed_work_percent": {"r2SCAN": -5.5, "PBEsol": -7.2, "RPBE": -5.6, "r2SCAN+rVV10": -6.2}, "change_in_the_rigid_work_eV_per_guest": {"r2SCAN": -0.27, "PBEsol": -0.38, "RPBE": -0.22, "r2SCAN+rVV10": -0.38}, "change_in_the_peak_traction_percent": {"r2SCAN": -6.4, "PBEsol": -8.4, "RPBE": -7.7, "r2SCAN+rVV10": -6.8}, "agreement_on_the_traction's_change": "The methods agree on the sign. They span 2 percentage points, or 27% of their mean size.", "relaxed_work_of_separation_J_per_m2": {"with_guests": {"r2SCAN": 4.29, "PBEsol": 4.56, "RPBE": 3.45, "r2SCAN+rVV10": 4.99}, "clean": {"r2SCAN": 4.54, "PBEsol": 4.91, "RPBE": 3.65, "r2SCAN+rVV10": 5.32}}, "peak_traction_GPa": {"with_guests": {"r2SCAN": 32.3, "PBEsol": 34.7, "RPBE": 27.5, "r2SCAN+rVV10": 34.6}, "clean": {"r2SCAN": 34.5, "PBEsol": 37.8, "RPBE": 29.8, "r2SCAN+rVV10": 37.1}}, "cut": {"bonds_broken_in_the_cell": "12 Rh–Rh of 2.69 Å", "outermost_atoms": "4 Rh on both faces", "gap_between_its_atomic_planes_ang": 2.19}, "perfect_crystal_r2SCAN": {"space_group": "Fm-3m (225)", "conventional_cell_to_which_the_indices_refer": {"a_ang": 3.8}, "atoms": [{"element": "Rh", "neighbours_ang": "12 Rh at 2.687", "bader_charge_e": 0.0}]}, "guest_in_the_crystal_r2SCAN": {"distance_from_the_cut's_middle_ang": 1.11, "neighbours_ang": "6 Rh at 2.687, 6 Rh at 2.716", "bader_charge_e": 1.56, "expansion_along_the_normal_on_the_coarser_mesh_ang": 0.06, "that_on_the_finer_mesh_estimated_from_its_remaining_stress_ang": 0.04, "starts_on_the_coarser_mesh": [{"start": "one of the search's", "ended": "as the one given"}], "structure": {"cell_ang": [[5.374, 0.0, 0.0], [2.687, 4.654, 0.0], [-2.687, -1.551, 15.418]], "atoms_ang": ["Rh 1.344 0.776 1.075", "Rh 2.687 1.551 3.303", "Rh 4.031 2.327 5.508", "Rh 5.373 3.102 7.707", "Rh 6.718 3.879 9.872", "Rh 8.050 4.648 12.097", "Rh 2.676 3.110 1.118", "Rh 4.031 3.879 3.303", "Rh 5.373 4.655 5.508", "Rh 6.718 5.431 7.707", "Rh 8.061 6.206 9.913", "Rh 9.405 6.995 12.097", "Rh 10.749 7.757 14.317", "Rh 4.031 0.762 1.118", "Rh 5.375 1.551 3.303", "Rh 6.718 2.326 5.508", "Rh 8.062 3.102 7.707", "Rh 9.405 3.878 9.913", "Rh 10.760 4.648 12.097", "Rh 12.092 5.430 14.317", "Rh 5.386 3.110 1.118", "Rh 6.718 3.879 3.343", "Rh 8.062 4.655 5.508", "Rh 9.405 5.430 7.708", "Rh 10.749 6.206 9.913", "Rh 12.092 6.981 12.140", "Rh 13.436 7.757 14.317", "Mg 9.405 5.430 14.317"]}}, "guest_on_a_face_r2SCAN": {"face": "upper", "height_over_the_host's_outermost_atom_ang": 0.33, "neighbours_ang": "6 Rh at 2.707, 3 Rh at 2.911", "bader_charge_e": 1.51, "work_function_eV": {"upper_face": 4.68, "lower_face": 5.14}, "starts_on_the_coarser_mesh": [{"start": "one of the search's", "ended": "as the one given"}], "structure": {"cell_ang": [[5.374, 0.0, 0.0], [2.687, 4.654, 0.0], [0.0, 0.0, 25.7]], "atoms_ang": ["Rh 1.344 0.776 6.295", "Rh 2.688 1.552 8.443", "Rh 4.031 2.327 10.627", "Rh 5.375 3.103 12.832", "Rh 6.718 3.878 14.996", "Rh 8.068 4.657 17.220", "Rh 2.688 3.102 6.299", "Rh 4.031 3.878 8.443", "Rh 5.373 4.655 10.618", "Rh 6.718 5.430 12.832", "Rh 8.062 6.205 15.043", "Rh 9.405 6.975 17.220", "Rh 10.756 7.753 19.359", "Rh 4.031 0.776 6.299", "Rh 5.374 1.552 8.443", "Rh 6.718 2.325 10.618", "Rh 8.062 3.103 12.832", "Rh 9.405 3.879 15.043", "Rh 10.743 4.657 17.220", "Rh 12.093 5.438 19.359", "Rh 5.374 3.102 6.299", "Rh 6.718 3.878 8.444", "Rh 8.064 4.655 10.618", "Rh 9.405 5.430 12.832", "Rh 10.748 6.205 15.043", "Rh 12.093 6.981 17.236", "Rh 13.429 7.753 19.359", "Mg 9.405 5.430 19.687"]}}, "clean_slab_r2SCAN": {"work_function_eV": 5.12, "largest_move_from_the_crystal's_sites_ang": 0.05}, "rigid_opening_with_guests_r2SCAN": {"columns": ["opening_ang", "energy_J_per_m2", "traction_GPa", "largest_moment_muB"], "rows": ["0 | 0.0 | 0.37 | –", "0.25 | 0.401 | 26.9 | –", "0.45 | 1.009 | 32.2 | –", "0.49 | 1.138 | 32.3 | –", "0.65 | 1.646 | 30.9 | –", "0.9 | 2.357 | 25.7 | –", "1.4 | 3.357 | 14.8 | –", "2.2 | 4.085 | 5.06 | –", "apart | 4.423 | – | 0.39"]}, "rigid_opening_clean_r2SCAN": {"columns": ["opening_ang", "energy_J_per_m2", "traction_GPa"], "rows": ["0 | 0.0 | 0.17", "0.25 | 0.437 | 29.2", "0.45 | 1.093 | 34.5", "0.65 | 1.77 | 32.6", "0.9 | 2.513 | 26.8", "1.4 | 3.545 | 15.1", "2.2 | 4.276 | 4.88", "apart | 4.594 | –"]}, "notes_on_the_results": {"doubts": ["From either of two starts, a single point for PBEsol's value kept under half the moments of the state that it repeats, so it may be another magnetic state's.", "From either of two starts, a single point for RPBE's value kept under half the moments of the state that it repeats, so it may be another magnetic state's.", "r²SCAN gave the host's atoms at the faces moments of up to 0.39 μB, though the crystal isn't a magnet. It tends to overstate metals' magnetism."]}, "run_times": ["r²SCAN relaxation of the crystal, in VASP (1 atoms): 168 s on 16 vCPUs (AMD EPYC).", "a search of cuts and their faces on the learned potential PET-MAD (7 atoms): 60 s on 16 vCPUs (Intel Xeon).", "r²SCAN relaxation of a slab, in VASP (7 atoms): 399 s on 16 vCPUs (AMD EPYC).", "r²SCAN trial of moments, in VASP (7 atoms): 632 s on 16 vCPUs (AMD EPYC).", "r²SCAN relaxation of a slab, from a shake, in VASP (7 atoms): 745 s on 16 vCPUs (AMD EPYC).", "a search of faces in a wider cell on the learned potential PET-MAD (28 atoms): 215 s on 16 vCPUs (AMD EPYC).", "r²SCAN relaxation of a slab, in VASP, 2 runs (28 atoms): 482 to 1,602 s each on 32 vCPUs (AMD EPYC).", "r²SCAN trial of moments, in VASP (28 atoms): 1,344 s on 32 vCPUs (AMD EPYC).", "r²SCAN relaxation of a slab, from a shake, in VASP (28 atoms): 6,677 s on 32 vCPUs (AMD EPYC).", "a search of a guest's sites on the learned potential PET-MAD (28 atoms): 91 s on 16 vCPUs (AMD EPYC).", "r²SCAN single point of the closed cell, in VASP, 3 runs (28 atoms): 384 to 714 s each on 32 vCPUs (AMD EPYC, Intel Xeon).", "r²SCAN single point of a slab, in VASP, 4 runs (28 atoms): 1,616 to 4,019 s each on 32 vCPUs (AMD EPYC, Intel Xeon).", "r²SCAN single point of a partly opened cut, in VASP, 13 runs (28 atoms): 842 to 6,299 s each on 32 vCPUs (AMD EPYC, Intel Xeon).", "PBEsol relaxation of the crystal, in VASP (1 atoms): 27 s on 16 vCPUs (AMD EPYC).", "PBEsol single point of the closed cell, in VASP, 2 runs (28 atoms): 414 to 501 s each on 32 vCPUs (AMD EPYC).", "PBEsol single point of a slab, in VASP, 5 runs (28 atoms): 475 to 3,177 s each on 32 vCPUs (AMD EPYC, Intel Xeon).", "PBEsol single point of a partly opened cut, in VASP, 2 runs (28 atoms): 564 to 928 s each on 32 vCPUs (AMD EPYC).", "RPBE relaxation of the crystal, in VASP (1 atoms): 35 s on 16 vCPUs (AMD EPYC).", "RPBE single point of the closed cell, in VASP, 2 runs (28 atoms): 401 to 653 s each on 32 vCPUs (AMD EPYC).", "RPBE single point of a slab, in VASP, 5 runs (28 atoms): 646 to 3,112 s each on 32 vCPUs (AMD EPYC, Intel Xeon).", "RPBE single point of a partly opened cut, in VASP, 2 runs (28 atoms): 690 to 758 s each on 32 vCPUs (AMD EPYC, Intel Xeon).", "r²SCAN+rVV10 single point of the closed cell, in VASP, 2 runs (28 atoms): 573 to 1,045 s each on 32 vCPUs (AMD EPYC).", "r²SCAN+rVV10 single point of a slab, in VASP, 4 runs (28 atoms): 882 to 3,415 s each on 32 vCPUs (AMD EPYC, Intel Xeon).", "r²SCAN+rVV10 single point of a partly opened cut, in VASP, 2 runs (28 atoms): 1,178 to 1,587 s each on 32 vCPUs (AMD EPYC).", "r²SCAN relaxation of the crystal with its guest, in VASP (28 atoms): 1,046 s on 32 vCPUs (AMD EPYC)."]}